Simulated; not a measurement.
{"property": "nucleation of a metal on a surface: a small cluster, flat against heaped", "metal": "W", "atoms": 4, "substrate": "bare α-MoO₃(010)", "series": ["W clusters on bare α-MoO₃(010), by the number of atoms", "Clusters of 4 atoms on bare α-MoO₃(010), by the metal", "Clusters of 4 W atoms, by the substrate"], "slab": "The slab was cut from the bulk crystal, with one double layer of octahedra, of which the lower Mo and two in three of their O are held. Its cell has 72 atoms. The face's indices are those of the setting Pbnm. The slab is one sheet. A metal can give electrons to this oxide's low empty band. Its energies would then depend more on the cell, the k-mesh and any self-trapping, which weren't tested here.", "method": "Plane-wave PAW DFT, with a dipole correction, a 2×2 k-mesh shifted off Γ and 0.03 eV of Gaussian smearing, from which the energies are extrapolated to none. r²SCAN+rVV10 (cutoff 570 eV) chose the structures. PBEsol (510 eV) and rev-vdW-DF2 (510 eV) relaxed those again wherever they give a value, with no wider search. All are on r²SCAN+rVV10's lattice. HSE06+D3(BJ) (510 eV) gives single points on r²SCAN+rVV10's structures. In the DFT code each final energy had a search for lower electronic states with collinear spins, which doesn't try every magnetic order. There is no spin–orbit, zero-point or thermal term, and no vibrations were calculated. The free atom is in each method's lowest state, which needn't be the real atom's.", "search": "The learned potentials PET-MAD-S v1.6.0 and PET-OMat-S v1.0.0 (with D3) and a third one relaxed 522 random, grown and altered starts, some of them as deep as the lone adatom, and any that split or came within 4.3 Å of its periodic image was dropped. r²SCAN+rVV10 at 450 eV on a 1×1 k-mesh shifted off Γ began to relax 35 of their low structures, and went on with 11, of which 4 had the full settings. A potential also chose some of the relaxations' steps, but every structure here ends on DFT's own forces (at most 0.06 eV/Å, or 0.08 in the other relaxed methods).", "definitions": "A cluster is heaped if an atom sits on top of others, or stands over 1.2 Å above one and clearly further from the slab, so an upright one counts. Any other is called flat, and can be tilted, puckered or even three-dimensional. Either may be a saddle. One under which a bond of the slab has parted counts apart, as reacted. Reactions, alloying and defects weren't searched for. But for their difference, the energies are of the lower of flat and heaped, and a positive binding is a gain.", "known_errors": "This method missed our own marks against measurements. In r²SCAN+rVV10, dimers' binding on metals had a median error of 47% (0.09 eV; always guessing the measured median gives 34%), too strong in 6 of 14, with the right sign in 10 of 11 changes over 0.1 eV. Lone atoms' binding, nearly all on metals, had a median error of 26% (0.53 eV; always guessing the measured median gives 15%), too strong in 21 of 26, with the right sign in 48 of 62 changes over 0.1 eV. Whether the flat cluster of six is the lower gave the observed wetting in 50 of 59 pairs, and wrongly said 'wets' in 9 and 'does not wet' in 0, while guessing that metals alone are wetted gets 50. No nitride, silica or passivated face was among these. A search of twice the effort from another seed, on 25 random pairs of this sort, ended over 0.1 eV lower for 8 of 129 structures and as much higher for 1 (by at most 1.2 eV, or 11% of that one's binding against free atoms). It found 6 forms that the first hadn't, and missed 3. With a denser mesh (and a metal one layer thicker) or a wider sheet, the binding per atom of 12 clusters of four against free atoms moved by at most 0.09 eV (2%). Heaped less flat moved by at most 0.11 eV (10% of its mean size), but for one case whose new search missed the lowest heap, by 2.0 eV.", "doubts": ["Some of these results are doubtful; see the notes after them."], "note": "Its flat form's atoms differ in height by 1.1 Å, so that form isn't a level layer. Its heaped form reaches 1.3 Å deeper than the flat one, into the surface or a hollow of it, and so isn't a mound on top.", "energies_eV": {"heaped less flat, for the whole cluster (positive if flat is lower)": {"r²SCAN+rVV10": -0.6, "PBEsol": -0.63, "rev-vdW-DF2": -0.34, "HSE06+D3(BJ)": -0.91}, "binding per atom, against lone adatoms": {"r²SCAN+rVV10": -0.27, "HSE06+D3(BJ)": -0.43}, "binding of the last atom, against a lone adatom": {"r²SCAN+rVV10": -0.02}, "energy per atom over the bulk metal": {"r²SCAN+rVV10": 1.47, "PBEsol": 1.31, "rev-vdW-DF2": 1.36}, "binding per atom, against free atoms": {"r²SCAN+rVV10": 6.88, "PBEsol": 7.84, "rev-vdW-DF2": 7.38, "HSE06+D3(BJ)": 6.89}, "binding against two clusters, of 2 and 2 atoms": {"r²SCAN+rVV10": 0.08, "PBEsol": -0.18, "rev-vdW-DF2": -0.27, "HSE06+D3(BJ)": 1.53}}, "agreement_on_the_sign": {"heaped less flat, for the whole cluster (positive if flat is lower)": "all 4 methods agree", "binding per atom, against lone adatoms": "all 2 methods agree"}, "reacted_over_the_lowest_intact_in_r²SCAN+rVV10_eV": -1.3, "structures_in_r²SCAN+rVV10": {"surface_cell_ang": [[11.04, 0.0], [0.0, 11.71]], "flat": {"shape": "three-dimensional", "raised_atoms": 0, "distances_between_neighbours_ang": [2.39, 2.79, 2.92, 2.92], "each_atom's_nearest_in_the_slab_ang": ["O 1.94, O 1.97, O 2.04", "O 1.94, O 1.98, O 2.04", "O 1.80, O 1.85", "O 2.04, O 2.05, O 2.10, O 2.14, O 2.15"], "heights_over_the_clean_slab's_highest_atom_but_H_ang": [-0.05, -0.03, 0.63, -0.49], "largest_move_of_a_slab_atom_but_H_ang": 0.73, "bader_charge_e": 5.9, "atoms'_Hirshfeld_moments_muB": [0.0, 0.0, 1.0, 0.0], "moment_of_the_cell_muB": 0.0, "highest_filled_and_lowest_empty_level_on_the_mesh_from_the_vacuum_eV": [-4.94, -4.76], "binding_within_the_cluster_lifted_off_and_frozen_eV": 7.97, "binding_of_that_frozen_cluster_to_the_slab_eV": 18.94, "distance_to_its_periodic_image_ang": 6.6, "atoms_from_its_middle_ang": ["W 1.09 1.97 -0.06", "W -1.30 1.93 -0.05", "W 0.28 -3.21 0.62", "W -0.07 -0.68 -0.51"], "nearest_slab_atoms_ang": ["O 2.05 -3.38 0.30", "O -1.46 -3.67 0.16", "O -1.67 0.11 0.51", "O 1.55 0.14 0.43", "O 1.64 2.34 -1.92", "O -1.90 2.29 -1.90", "O 1.59 3.94 0.04", "O -1.85 3.90 0.04", "O -0.14 0.18 -2.41", "O 1.46 -1.60 -1.69", "O -1.67 -1.67 -1.54", "Mo 1.75 0.34 -1.86", "Mo -2.00 0.27 -1.80", "Mo 1.59 -3.58 -1.66", "Mo 1.69 4.40 -1.73", "Mo -1.98 4.33 -1.73", "O -0.20 -3.74 -2.37", "Mo -1.97 -3.65 -1.70"]}, "heaped": {"shape": "three-dimensional", "raised_atoms": 2, "distances_between_neighbours_ang": [2.51, 2.52, 2.53, 2.78, 2.93, 3.12], "each_atom's_nearest_in_the_slab_ang": ["O 1.95, O 2.04, O 2.09, O 2.12", "O 1.85, O 1.98", "O 1.86, O 2.03", "O 1.83, O 1.96, O 2.00, O 2.02"], "heights_over_the_clean_slab's_highest_atom_but_H_ang": [-1.76, 0.43, 0.4, -0.15], "largest_move_of_a_slab_atom_but_H_ang": 1.15, "bader_charge_e": 5.73, "atoms'_Hirshfeld_moments_muB": [0.0, 0.0, -0.1, -0.1], "moment_of_the_cell_muB": -2.0, "highest_filled_and_lowest_empty_level_on_the_mesh_from_the_vacuum_eV": [-5.37, -5.2], "binding_within_the_cluster_lifted_off_and_frozen_eV": 10.38, "binding_of_that_frozen_cluster_to_the_slab_eV": 17.14, "distance_to_its_periodic_image_ang": 8.5, "atoms_from_its_middle_ang": ["W -0.74 0.11 -1.49", "W -0.69 -1.16 0.70", "W -0.46 1.35 0.67", "W 1.89 -0.31 0.12"], "nearest_slab_atoms_ang": ["O 3.57 -1.00 0.35", "O -2.44 -1.76 0.58", "O -2.13 2.13 0.36", "O -2.68 0.21 -1.58", "O 1.08 -2.02 0.62", "O 1.37 0.15 -1.75", "O 1.52 1.67 0.35", "O -1.07 -1.80 -2.13", "O -1.00 2.09 -2.08", "Mo 0.85 -1.97 -1.50", "O -1.00 0.08 -4.08", "Mo 0.95 2.28 -1.52", "O 2.70 -2.06 -2.04", "Mo -2.93 -1.86 -1.33", "Mo -2.87 2.33 -1.50", "O 4.44 0.23 -1.75", "Mo 4.40 -1.48 -1.48", "O 0.86 2.05 -3.61", "Mo -1.00 1.82 -4.29", "O 0.85 -1.88 -3.71"]}, "reacted": {"shape": "three-dimensional", "distances_between_neighbours_ang": [2.67, 2.89, 2.94], "each_atom's_nearest_in_the_slab_ang": ["O 1.82, O 1.92, O 1.98, O 2.01, O 2.02", "O 1.97, O 1.99, O 2.07", "O 1.69", "O 1.88, O 1.94, O 1.94, O 1.96, O 2.16"], "heights_over_the_clean_slab's_highest_atom_but_H_ang": [-0.9, 0.69, 0.24, -0.72], "slab_bonds_parted": {"Mo–O": 5}, "largest_move_of_a_slab_atom_but_H_ang": 2.69, "bader_charge_e": 8.82, "atoms'_Hirshfeld_moments_muB": [-0.1, 0.0, 0.0, 0.0], "moment_of_the_cell_muB": 4.0, "highest_filled_and_lowest_empty_level_on_the_mesh_from_the_vacuum_eV": [-5.25, -4.96], "distance_to_its_periodic_image_ang": 7.6, "atoms_from_its_middle_ang": ["W 1.28 -2.40 -0.73", "W -0.17 -0.48 0.86", "W 1.12 1.81 0.41", "W -2.23 1.07 -0.55"], "nearest_slab_atoms_ang": ["O 1.42 2.61 1.87", "O 0.74 -2.33 1.01", "O -1.91 0.39 1.17", "O 3.18 -2.65 -0.97", "O -4.15 1.14 -0.84", "O -0.88 1.29 -1.93", "O -2.70 -0.62 -1.41", "O 1.75 0.00 0.84", "O -0.48 -2.66 -1.58", "O 1.45 -0.80 -1.93", "O 1.33 -4.37 -1.14", "O 1.15 3.00 -1.24", "O -0.82 2.53 0.19", "O 2.98 1.63 -0.51", "O -2.67 2.94 -1.53", "Mo -0.59 -0.65 -1.44", "Mo 3.20 -0.54 -0.72", "Mo -0.72 3.38 -1.61", "Mo 3.30 -4.78 -0.91", "Mo -0.68 -4.66 -1.69", "Mo 3.10 3.23 -1.63", "Mo -4.79 -0.81 -1.35", "Mo -4.50 3.41 -1.08"]}}, "states_in_HSE06+D3(BJ)": {"flat": {"moment_of_the_cell_muB": 0.0, "highest_filled_and_lowest_empty_level_on_the_mesh_from_the_vacuum_eV": [-4.86, -4.47]}, "heaped": {"moment_of_the_cell_muB": -2.0, "highest_filled_and_lowest_empty_level_on_the_mesh_from_the_vacuum_eV": [-5.6, -4.99]}, "clean slab": {"band_edges_from_the_vacuum_on_a_2x2_mesh_through_Gamma_eV": [-9.62, -6.35]}, "D3's_part_of_heaped_less_flat_which_can_jump_with_coordination_eV": -0.11}, "lone_adatom": {"binding_against_the_free_atom_eV": {"r²SCAN+rVV10": 7.14, "HSE06+D3(BJ)": 7.32}, "in_r²SCAN+rVV10": {"each_atom's_nearest_in_the_slab_ang": ["O 1.74, O 1.88, O 1.90, O 1.92"], "heights_over_the_clean_slab's_highest_atom_but_H_ang": [-0.62], "largest_move_of_a_slab_atom_but_H_ang": 1.36, "bader_charge_e": 2.93, "atoms'_Hirshfeld_moments_muB": [0.1], "moment_of_the_cell_muB": 0.0, "highest_filled_and_lowest_empty_level_on_the_mesh_from_the_vacuum_eV": [-6.33, -6.22]}}, "free_atom's_unpaired_electrons": {"r²SCAN+rVV10": 6.0, "PBEsol": 6.0, "rev-vdW-DF2": 6.0, "HSE06+D3(BJ)": 6.0}, "bulk_metal_cohesive_energy_eV": {"r²SCAN+rVV10": 8.35, "PBEsol": 9.14, "rev-vdW-DF2": 8.73}, "clean_slab_in_r²SCAN+rVV10": {"band_edges_from_the_vacuum_on_a_2x2_mesh_through_Gamma_eV": [-8.91, -6.58]}, "other_runs": "Those of the lone adatom, the clean slab and the other references are in this pair's record of two atoms, and each smaller cluster's in its own.", "notes_on_the_results": {"doubts": ["The lone adatom lies 0.6 Å below the slab's highest atom but H, and so in the surface or a hollow of it.", "An atom of the flat cluster of 3 lies 1.1 Å below the slab's highest atom but H, and so in the surface or a hollow of it.", "Under the heaped cluster of 3, a slab atom over 4.5 Å away moved by 0.4 Å, so its energy may include a change of the surface itself.", "An atom of the heaped cluster of 3 lies 1.8 Å below the slab's highest atom but H, and so in the surface or a hollow of it.", "An atom of the heaped cluster lies 1.8 Å below the slab's highest atom but H, and so in the surface or a hollow of it.", "The lowest cluster of 2 lies at another depth than this size's, by over 1.5 Å. So a binding that counts from such a one includes a change of place, and can be large and of either sign.", "With 4 W a learned potential gave a lower structure that came too near its periodic image, such as an endless chain, so a larger cell may hold a lower and longer shape.", "With 1, 2, 3 and 4 W a reacted structure lies lower in r²SCAN+rVV10, so the intact ones that the energies use are only metastable.", "The program questioned the state or energy of the lone adatom in HSE06+D3(BJ) (dispersion_reference_change), the flat cluster in HSE06+D3(BJ) (dispersion_reference_change, gap_may_close), the heaped cluster in HSE06+D3(BJ) (dispersion_reference_change, gap_may_close) and the clean slab in HSE06+D3(BJ) (dispersion_reference_change)."]}, "run_times": ["relaxations with a learned potential, and not DFT, 5 runs (76 atoms): 1 to 12 s each on one shared H100.", "search for a cluster's structures on the learned potential PET-MAD-S v1.6.0 (76 atoms): 951 s on 8 vCPUs (AMD EPYC).", "search for a cluster's structures on the learned potential PET-OMat-S v1.0.0 (76 atoms): 704 s on 8 vCPUs (AMD EPYC).", "r²SCAN+rVV10 points of a first look at a cluster, in the DFT code, 9 runs (76 atoms): 266 to 903 s each on 8 vCPUs (AMD EPYC, AMD EPYC 9755, Intel Xeon).", "r²SCAN+rVV10 points of a first look at a cluster (first steps chosen on PET-MAD-S v1.6.0, corrected to them), in the DFT code, 6 runs (76 atoms): 212 to 1,102 s each on 8 vCPUs (AMD EPYC, AMD EPYC 9755, Intel Xeon).", "r²SCAN+rVV10 points of a first look at a cluster (first steps chosen on PET-OMat-S v1.0.0, corrected to them), in the DFT code, 8 runs (76 atoms): 274 to 693 s each on 8 vCPUs (AMD EPYC, AMD EPYC 9755, Intel Xeon).", "r²SCAN+rVV10 points that relax a cluster, in the DFT code, 2 runs (76 atoms): 444 to 862 s each on 8 vCPUs (AMD EPYC 9755, Intel Xeon).", "r²SCAN+rVV10 points that relax a cluster (first steps chosen on PET-OMat-S v1.0.0, corrected to them), in the DFT code, 3 runs (76 atoms): 738 to 2,270 s each on 8 vCPUs (AMD EPYC, AMD EPYC 9755, Intel Xeon).", "r²SCAN+rVV10 points that relax a cluster (first steps chosen on PET-MAD-S v1.6.0, corrected to them), in the DFT code (76 atoms): 1,972 s on 8 vCPUs (Intel Xeon).", "r²SCAN+rVV10 points that relax a cluster, with the search for lower states, in the DFT code, 2 runs (76 atoms): 1,033 to 1,043 s each on 16 vCPUs (AMD EPYC, Intel Xeon).", "r²SCAN+rVV10 points that relax a cluster, with the search for lower states (first steps chosen on PET-MAD-S v1.6.0, corrected to them), in the DFT code (76 atoms): 1,031 s on 16 vCPUs (AMD EPYC).", "search for a cluster's structures at the lone adatom's depth, on the learned potential PET-MAD-S v1.6.0, 3 runs (76 atoms): 192 to 284 s each on 16 vCPUs (AMD EPYC, Intel Xeon).", "search for a cluster's structures at the lone adatom's depth, on the learned potential PET-OMat-S v1.0.0, 3 runs (76 atoms): 124 to 194 s each on 16 vCPUs (AMD EPYC, Intel Xeon).", "r²SCAN+rVV10 points of a first look at a cluster (first steps chosen on PET-MAD-S v1.6.0, corrected to them), in the DFT code, 6 runs (76 atoms): 27 to 41 s each on one H100.", "r²SCAN+rVV10 points of a first look at a cluster (first steps chosen on PET-OMat-S v1.0.0, corrected to them), in the DFT code, 6 runs (76 atoms): 26 to 37 s each on one H100.", "r²SCAN+rVV10 points that relax a cluster (first steps chosen on PET-MAD-S v1.6.0, corrected to them), in the DFT code, 3 runs (76 atoms): 35 to 77 s each on one H100.", "r²SCAN+rVV10 points that relax a cluster (first steps chosen on PET-OMat-S v1.0.0, corrected to them), in the DFT code, 2 runs (76 atoms): 57 to 74 s each on one H100.", "r²SCAN+rVV10 points that relax a cluster, with the search for lower states (first steps chosen on PET-OMat-S v1.0.0, corrected to them), in the DFT code (76 atoms): 177 s on one H100.", "PBEsol points that relax a cluster, with the search for lower states, in the DFT code, 3 runs (76 atoms): 376 to 1,180 s each on 16 vCPUs (AMD EPYC 9755, Intel Xeon, Intel Xeon 6975P-C).", "rev-vdW-DF2 points that relax a cluster, with the search for lower states, in the DFT code, 3 runs (76 atoms): 445 to 1,402 s each on 16 vCPUs (AMD EPYC, AMD EPYC 9755, Intel Xeon 6975P-C).", "HSE06+D3(BJ) single point of a cluster on its slab, with the search for lower states, in the DFT code, 2 runs (76 atoms): 3,251 to 5,161 s each on 32 vCPUs (AMD EPYC 9755).", "r²SCAN+rVV10 single points of a cluster lifted off its slab, with the search for lower states, in the DFT code, 2 runs (4 atoms): 567 to 1,870 s each on 8 vCPUs (AMD EPYC 9755).", "PBEsol points that relax a cluster, with the search for lower states (first steps chosen on PET-MAD-S v1.6.0, corrected to them), in the DFT code (76 atoms): 677 s on 16 vCPUs (Intel Xeon 6975P-C).", "rev-vdW-DF2 points that relax a cluster, with the search for lower states (first steps chosen on PET-MAD-S v1.6.0, corrected to them), in the DFT code (76 atoms): 1,359 s on 16 vCPUs (AMD EPYC 9755)."]}